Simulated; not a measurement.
{"formula": "CaPtAgAl5", "space_group": "Imm2", "property": "plasma frequency and Fermi velocity", "method": {"name": "r²SCAN", "program": "The DFT code and BoltzTraP2 26.3.1", "known_error": "In our tests on 28 metals, its plasma frequencies missed the measured ones by 13% in the median and were mostly too high, most of all in the magnets Fe and FeSn, at 1.7 and 2.6 times the measured."}, "notes": ["BoltzTraP2 interpolated the bands from 244 irreducible k-points. The sums over the Fermi surface are at 300 K, without spin–orbit coupling. The plasma frequency is Drude's, unscreened. All electrons are taken to have one mean free path λ, which isn't calculated. Correlations that make electrons heavier are left out."], "values": {"plasma_frequency_eV": 5.21, "rms_fermi_velocity_1e5_m_per_s": 8.77, "resistivity_times_mean_free_path_1e-16_ohm_m2": 16.5, "lowest_plasma_frequency_eV": 4.99, "highest_plasma_frequency_eV": 5.61, "resistivity_times_mean_free_path_along_best_axis_1e-16_ohm_m2": 14.3, "resistivity_times_mean_free_path_along_worst_axis_1e-16_ohm_m2": 18.1}, "structure": {"cell": {"a": 4.041, "b": 7.476, "c": 9.853}, "sites": [["Ca", "2a", 0, 0, 0], ["Pt", "2b", 0, 0.5, 0.2503], ["Ag", "2b", 0, 0.5, 0.7497], ["Al", "2b", 0, 0.5, 1.0036], ["Al", "4d", 0, 0.1948, 0.3602], ["Al", "4d", 0, 0.1812, 0.6565]], "relaxed_in": "r²SCAN", "starting_structure": "a guess, made by putting other elements into a known structure and scaling its cell"}, "ground_state": {"method": "r²SCAN", "program": "dft", "energy_above_hull_meV_per_atom": 57, "magnetic_order": "none"}, "notes_on_the_results": {"notes": ["The plasma frequency is 5.61 eV along a, 5.00 along b and 4.99 along c, with a root mean square of 5.21. On their own k-mesh, these sums have 0.25 states per eV and atom at the Fermi level.", "The resistivity times λ is 14.3 × 10⁻¹⁶ Ω m² along a, 17.7 along c and 18.1 along b, with a harmonic mean of 16.5."]}, "run_times": {"this_property": ["r²SCAN single point with band energies (8 atoms, 288 k-points, bands at 98 k-points): 21 s on 4 vCPUs (AMD EPYC).", "r²SCAN single point with band energies, 2 runs (8 atoms, 288 k-points): 11 s (bands at 244 k-points) and 17 s (bands at 320 k-points) on 16 vCPUs (AMD EPYC).", "BoltzTraP2, band interpolation and Boltzmann transport, 2 runs (8 atoms, 5 bands): 8 s (98 irreducible k-points) and 10 s (244 irreducible k-points) on 4 vCPUs (AMD EPYC).", "Together these used 10 vCPU-minutes."]}}